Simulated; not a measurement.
{"formula": "Ti9Te16", "space_group": "P2/m", "property": "orbital make-up of the electronic states", "method": {"name": "r²SCAN+rVV10, with Löwdin's projections of the states", "program": "our DFT code", "known_error": "In our tests on 61 crystals, our DFT code and VASP agreed within 0.05 eV on a centre and 1 point on a share nine times in ten, but another choice of orbitals often changes a share by 10 to 60% of itself, and typically moves a centre by 0.1 eV, or by 0.3 for an early metal's d and 0.7 for a metal's p."}, "notes": ["Our DFT code projects the states on free atoms' orbitals, made orthogonal by Löwdin's method, and our own script averages over energy, so counts and shares are approximate.", "A shell's centre is the mean energy of the middle 80% of its filled states, over all its element's atoms, and its marks are the means around their 10% and 90% points. Its count includes its share of the bonds, so a formally empty shell has one too.", "Energies are from the Fermi level, and states are counted down to −17 eV. A shell may have gaps between its marks, so its centre is a mean and needn't be a level. Weight in a distant band can pull a mark far out, and the centre too.", "Densities of states are of both spins, and are converged to about 5%, except beside narrow peaks and in dips. Those at the Fermi level are averaged over about 0.1 eV, so beside a steep edge they take in its tail.", "The rest of the states lies in shells that aren't named, such as most elements' outer s, or in no orbital, as between the atoms. Most metals' empty p shells aren't projected on, so their neighbours' counts and shares take in part of that weight.", "These states are calculated without spin–orbit coupling, which would split Te 5p."], "caution": "The crystal's structure or ground state is in some doubt; see the notes after the results.", "structure": {"cell": {"a": 9.243, "b": 7.682, "c": 9.298, "beta": 91.2}, "sites": [["Ti", "1a", 0, 0, 0], ["Ti", "2j", 0.5, 0.2625, 0], ["Ti", "2k", 0, 0.2446, 0.5], ["Ti", "2m", 0.2412, 0, 0.241], ["Ti", "2n", 0.2577, 0.5, 0.2434], ["Te", "2m", 0.2147, 0, 0.5407], ["Te", "2m", 0.2933, 0, 0.9457], ["Te", "2n", 0.2117, 0.5, 0.5357], ["Te", "2n", 0.2848, 0.5, 0.9488], ["Te", "4o", 0.031, 0.257, 0.2045], ["Te", "4o", 0.459, 0.2476, 0.2939]], "relaxed_in": "r²SCAN+rVV10", "starting_structure": "a guess, made by putting other elements into another crystal's structure, and relaxing or resizing it with learned potentials"}, "values": {"filled_shells": {"Ti 3d": {"electrons_per_atom": 2.8, "centre_eV": -2.35, "lower_mark_eV": -5.8, "upper_mark_eV": -0.4}, "Te 5s": {"electrons_per_atom": 1.8, "centre_eV": -11.46, "lower_mark_eV": -12.3, "upper_mark_eV": -8.9}, "Te 5p": {"electrons_per_atom": 4.4, "centre_eV": -3.1, "lower_mark_eV": -5.0, "upper_mark_eV": -1.4}}, "states_at_the_fermi_level_per_eV_per_atom": 0.51, "mean_states_per_eV_per_atom_in_ranges_from_the_fermi_level": {"−1.5 to 0 eV": 0.4, "−0.3 to 0 eV": 0.45, "0 to 0.3 eV": 0.72, "0 to 1.5 eV": 1.21}, "shares_at_the_fermi_level_percent": {"Ti 3d": 78, "Te 5p": 17, "Te 5s": 1, "the rest": 4}, "states_at_the_fermi_level_per_eV_per_atom_of_its_element": {"Ti 3d": 1.09, "Te 5s": 0.007, "Te 5p": 0.14}}, "ground_state": {"method": "r²SCAN+rVV10", "program": "our DFT code", "energy_above_hull_meV_per_atom": 6, "magnetic_order": "ferromagnetic", "kind_of_order_is_decided_in_this_method": false}, "notes_on_the_results": {"notes": ["Within 1.5 eV of the Fermi level the density of states, per eV and atom and averaged over about 0.1 eV, is highest (1.92) at +1.15 eV. It stays above half of that from +0.68 to +1.48 eV. Within 1.5 eV of the Fermi level it is lowest (0.23) at −0.70 eV.", "The remaining notes are on the crystal's structure and ground state.", "The magnetic order is undecided, since the lowest states are too close to rank with confidence. DFT often gives a metal weak moments that the real one lacks, so this one's may not be real."]}, "run_times": {"this_property": ["Our DFT code, r²SCAN+rVV10 single point with density of states (25 atoms, 80 k-points, 441-point k-mesh for the density of states, spin-polarised): 18 min on 16 vCPUs (AMD EPYC)."]}}